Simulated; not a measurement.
{"formula": "LaTeBr", "space_group": "Pnma", "property": "orbital make-up of the electronic states", "method": {"name": "r²SCAN+rVV10, with Löwdin's projections of the states", "program": "our DFT code", "known_error": "In our tests on 61 crystals, our DFT code and VASP agreed within 0.05 eV on a centre and 1 point on a share nine times in ten, but another choice of orbitals often changes a share by 10 to 60% of itself, and typically moves a centre by 0.1 eV, or by 0.3 for an early metal's d and 0.7 for a metal's p."}, "notes": ["Our DFT code projects the states on free atoms' orbitals, made orthogonal by Löwdin's method, and our own script averages over energy, so counts and shares are approximate.", "A shell's centre is the mean energy of the middle 80% of its filled states, over all its element's atoms, and its marks are the means around their 10% and 90% points. Its count includes its share of the bonds, so a formally empty shell has one too.", "Energies are from the valence-band top, and states are counted down to −12 eV, or −17 for La 5d, Te 5s, Te 5p and Br 4p. A shell may have gaps between its marks, so its centre is a mean and needn't be a level. Weight in a distant band can pull a mark far out, and the centre too.", "The shares of the highest filled and the lowest empty state are means over any states that are degenerate with them. Those within 0.3 eV can differ, since a flatter band nearby can outweigh that state.", "The rest of the states lies in shells that aren't named, such as most elements' outer s, or in no orbital, as between the atoms. Most metals' empty p shells aren't projected on, so their neighbours' counts and shares take in part of that weight.", "The d shell of La is wide enough to take in part of the neighbours' states, so its weight in the filled states can be too high.", "The f shell of La is empty in the free atom, so its count is mixed in from other states, and its weight in the filled states depends much on the projection.", "r²SCAN puts the empty f levels of La too low, so their share of the lowest empty states can be too high.", "These states are calculated without spin–orbit coupling, which would split Br 4p and Te 5p.", "The remaining notes are on the crystal's structure and ground state.", "With spin–orbit coupling a gap in r²SCAN+rVV10 is usually too narrow, so it needn't be nearer the real one than the gap without."], "caution": "The crystal's structure or ground state is in some doubt; see the notes after the results.", "structure": {"cell": {"a": 8.146, "b": 4.596, "c": 9.696}, "sites": [["La", "4c", 0.2492, 0.25, 0.1346], ["Te", "4c", 0.4602, 0.25, 0.8314], ["Br", "4c", 0.3636, 0.25, 0.4402]], "relaxed_in": "r²SCAN+rVV10", "starting_structure": "a guess, made by putting other elements into another crystal's structure, and relaxing or resizing it with learned potentials"}, "values": {"filled_shells": {"La 5d": {"electrons_per_atom": 1.8, "centre_eV": null, "lower_mark_eV": null, "upper_mark_eV": -1.1}, "La 4f": {"electrons_per_atom": 0.2, "centre_eV": -1.81, "lower_mark_eV": -4.4, "upper_mark_eV": -0.6}, "Te 5s": {"electrons_per_atom": 1.7, "centre_eV": -10.18, "lower_mark_eV": -10.4, "upper_mark_eV": -9.7}, "Te 5p": {"electrons_per_atom": 4.6, "centre_eV": -1.6, "lower_mark_eV": -3.4, "upper_mark_eV": -0.6}, "Br 4p": {"electrons_per_atom": 5.3, "centre_eV": -4.06, "lower_mark_eV": -5.0, "upper_mark_eV": -2.2}}, "shares_within_0.3_eV_of_the_valence_band_top_percent": {"Te 5p": 75, "Br 4p": 14, "La 5d": 5, "La 4f": 3, "the rest": 3}, "shares_within_0.3_eV_of_the_conduction_band_bottom_percent": {"La 5d": 76, "La 4f": 13, "Te 5p": 2, "Br 4p": 1, "the rest": 9}, "shares_of_the_highest_filled_state_percent": {"Te 5p": 75, "Br 4p": 18, "La 5d": 4, "La 4f": 1, "the rest": 2}, "shares_of_the_lowest_empty_state_percent": {"La 5d": 81, "La 4f": 7, "Te 5p": 1, "the rest": 10}}, "ground_state": {"method": "r²SCAN+rVV10", "program": "our DFT code", "energy_above_hull_meV_per_atom": 0, "magnetic_order": "none"}, "notes_on_the_results": {"notes": ["Part of La 5d lies far down, among the s bands, which pull its lower mark down to −9.8 eV, and can pull its centre too, which comes out at −3.26 eV, so neither is given as a value.", "The remaining notes are on the crystal's structure and ground state.", "At its size, the gap in r²SCAN+rVV10 is typically 20 to 40% too narrow, by our tests, and can be under half the real one."]}, "run_times": {"this_property": ["Our DFT code, r²SCAN+rVV10 single point with density of states (12 atoms, 54 k-points, 504-point k-mesh for the density of states): 35 s on 16 vCPUs (Intel Xeon)."]}}